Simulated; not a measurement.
{"formula": "Hf3Ru5B2", "space_group": "P4/mbm", "property": "orbital make-up of the electronic states", "method": {"name": "r²SCAN, with Löwdin's projections of the states", "program": "our DFT code", "known_error": "In our tests on 61 crystals, our DFT code and VASP agreed within 0.05 eV on a centre and 1 point on a share nine times in ten, but another choice of orbitals often changes a share by 10 to 60% of itself, and typically moves a centre by 0.1 eV, or by 0.3 for an early metal's d and 0.7 for a metal's p."}, "notes": ["Our DFT code projects the states on free atoms' orbitals, made orthogonal by Löwdin's method, and our own script averages over energy, so counts and shares are approximate.", "A shell's centre is the mean energy of the middle 80% of its filled states, over all its element's atoms, and its marks are the means around their 10% and 90% points. Its count includes its share of the bonds, so a formally empty shell has one too.", "Energies are from the Fermi level, and states are counted down to −12 eV, or −17 for Hf 5d and B 2p. A shell may have gaps between its marks, so its centre is a mean and needn't be a level. Weight in a distant band can pull a mark far out, and the centre too.", "Densities of states are of both spins, and are converged to about 5%, except beside narrow peaks and in dips. Those at the Fermi level are averaged over about 0.1 eV, so beside a steep edge they take in its tail.", "The rest of the states lies in shells that aren't named, such as most elements' outer s, or in no orbital, as between the atoms. Most metals' empty p shells aren't projected on, so their neighbours' counts and shares take in part of that weight.", "These states are calculated without spin–orbit coupling, which would split Hf 5d."], "structure": {"cell": {"a": 9.45, "c": 3.111}, "sites": [["Hf", "2a", 0, 0, 0], ["Hf", "4g", 0.1754, 0.6754, 0], ["Ru", "2c", 0, 0.5, 0.5], ["Ru", "8j", 0.0724, 0.2205, 0.5], ["B", "4g", 0.3783, 0.8783, 0]], "relaxed_in": "r²SCAN", "starting_structure": "a guess, made by putting other elements into another crystal's structure, and relaxing or resizing it with learned potentials"}, "values": {"filled_shells": {"Hf 5d": {"electrons_per_atom": 2.8, "centre_eV": -2.47, "lower_mark_eV": -5.0, "upper_mark_eV": -0.6}, "Ru 4d": {"electrons_per_atom": 7.3, "centre_eV": -2.49, "lower_mark_eV": -5.0, "upper_mark_eV": -0.6}, "B 2p": {"electrons_per_atom": 2.4, "centre_eV": -4.01, "lower_mark_eV": -5.8, "upper_mark_eV": -1.1}}, "states_at_the_fermi_level_per_eV_per_atom": 0.59, "mean_states_per_eV_per_atom_in_ranges_from_the_fermi_level": {"−1.5 to 0 eV": 1.04, "−0.3 to 0 eV": 0.74, "0 to 0.3 eV": 0.4, "0 to 1.5 eV": 0.24}, "shares_at_the_fermi_level_percent": {"Ru 4d": 55, "Hf 5d": 23, "B 2p": 7, "the rest": 15}, "states_at_the_fermi_level_per_eV_per_atom_of_its_element": {"Hf 5d": 0.45, "Ru 4d": 0.65, "B 2p": 0.2}}, "ground_state": {"method": "r²SCAN", "program": "our DFT code", "energy_above_hull_meV_per_atom": 0, "magnetic_order": "none"}, "notes_on_the_results": {"notes": ["Within 1.5 eV of the Fermi level the density of states, per eV and atom and averaged over about 0.1 eV, is highest (1.27) at −1.40 eV. Within 1.5 eV of the Fermi level it is lowest (0.14) at +0.80 eV."]}, "run_times": {"this_property": ["Our DFT code, r²SCAN single point with density of states (20 atoms, 176 k-points, 1,029-point k-mesh for the density of states): 87 s on 16 vCPUs (Intel Xeon)."]}}